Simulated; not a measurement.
{"material": "F-43m GaN(110) on Pnma BaSi₂O₅(100)", "family": "junctions of semiconductors and insulators", "design": {"substrate": "BaSi2O5", "film": "GaN F-43m", "fit": 1}, "method": "One abrupt interface between two stoichiometric slabs in vacuum, at 0 K, with the film strained to the substrate. Indices are on the axes of each space group's standard setting. Each crystal was relaxed beforehand in r²SCAN+rVV10 in VASP. The learned potential PET-MAD ranked its faces and endings, and with D3 chose the arrangement, and but for magnetic metals and some other magnets set the film's thinning and inner displacements and each slab's far face, which DFT holds as they are. r²SCAN+rVV10 in our DFT code (PAW, 480 eV, dipole correction) relaxed up to 6 Å on each side of the interface, and the same atoms of each slab alone, for up to three pairs of endings. The values are those of the pair with the highest work of separation less the cost of its two cuts, which is the potential's less what the bare slabs gain in DFT. Band edges are those of the unstrained bulk crystals in HSE06, plus any spin–orbit shift from r²SCAN in VASP, lined up by the atoms' potentials in each slab's middle, and followed to the interface along any field there.", "check_against_measurements": {"summary": "The valence offsets were compared with published measurements on 103 pairs, whatever face was measured, and the conduction offsets on 40, many of them derived from measured gaps. They were 0.91 and 0.93 eV off (root mean square). Half of the valence offsets were within 0.38 eV, but 19 missed by over 1 eV, and the worst by 3.9 eV. Sorted afterwards, those with a face that is said to be made neutral by a partly filled plane, or with a warning of a field, did no better than predicting no change, and those with a gap of over 6 eV were about 1.2 eV off. The work and the dipole are unchecked. About a fifth of the library was added after this comparison: most of its magnets, ordered alloys and semimetals, every crystal of over 24 atoms, and those with Pr, Nd or a noble gas.", "properties": {"valence offset": {"bar": "missed, with a mean error in a change of 0.92 eV, against a bar of 0.35 and 1.76 for predicting no change", "least_change_taken_as_resolved": "0.95 eV"}, "conduction offset": {"bar": "missed, with a mean error in a change of 0.70 eV, against a bar of 0.35 and 1.42 for predicting no change", "least_change_taken_as_resolved": "0.95 eV"}}}, "known_limit": "Our DFT code often warns that a k-mesh, which is shifted off Γ, lacks the crystal's symmetry. For 107 bulk crystals with that warning, the HSE06 gaps were within 0.1 eV of VASP's. Its effect on the slabs is untested.", "warnings": ["Only those faces of BaSi₂O₅ that have small cells were tried, so it may have one of lower energy.", "Nothing tests how far the two crystals would react in time, or whether this interface could be grown. Other faces, endings or oxygen contents can give very different values."], "substrate": {"formula": "BaSi2O5", "space_group": "Pnma", "lattice_lengths_A": [13.518, 7.658, 4.581], "face": "(100)", "cells_in_the_ending": 1, "outer_planes_before_relaxing": "Ba, O₂ at 0.6 Å, Si₂O at 1.8 Å, O₂ at 2.4 Å", "on_the_relaxed_bare_face": "each element's outermost atom lies at a depth of 0.0 Å for Ba, 0.3 Å for O and 1.6 Å for Si", "hse06_gap_eV": 6.68, "r2scan_rvv10_gap_without_spin_orbit_coupling_eV": 5.45, "spin_orbit_coupling_included": true, "bare_ionisation_energy_eV": 6.08, "bare_electron_affinity_eV": -0.61}, "film": {"formula": "GaN", "space_group": "F-43m", "lattice_lengths_A": [4.497, 4.497, 4.497], "face": "(110)", "cells_in_the_ending": 1, "outer_planes_before_relaxing": "GaN, GaN at 1.6 Å", "on_the_relaxed_bare_face": "each element's outermost atom lies at a depth of 0.0 Å for N and 0.2 Å for Ga", "note": "The lattice lengths are the unstrained crystal's, and the bare levels the strained film's.", "hse06_gap_eV": 3.0, "r2scan_rvv10_gap_without_spin_orbit_coupling_eV": 2.14, "spin_orbit_coupling_included": true, "bare_ionisation_energy_eV": 6.7, "bare_electron_affinity_eV": 3.7}, "fit": "5 cells of GaN(110) on 2 of BaSi₂O₅(100), with [001] along [001], in 70.2 Å² and 216 atoms; the film is strained by +1.9% and −3.7% in the plane and −0.1% along its normal", "values": {"valence_offset_eV": 2.35, "conduction_offset_eV": -1.33, "work_of_separation_J_per_m2": 0.93, "shortest_distance_across_A": 2.02, "interface_dipole_eV": 2.97, "alignment": "straddling (type I), with the lower conduction edge in GaN and the higher valence edge in GaN"}, "standard_errors": {}, "definitions": {"valence_offset_eV": "The film's valence edge less the substrate's.", "conduction_offset_eV": "The film's conduction edge less the substrate's.", "work_of_separation_J_per_m2": "The energy to part the interface into two relaxed slabs, with the film still strained.", "shortest_distance_across_A": "The shortest distance between an atom of the substrate and one of the film.", "interface_dipole_eV": "How far joining raises the film's levels against the substrate's, from where a common vacuum level puts them."}, "search": ["the learned potential PET-MAD, with D3's dispersion, relaxed 32 placings, and has a work of separation of 0.93 J/m² for this one", "BaSi₂O₅ ends, before relaxing and in one cell of its face, in Ba, O₂ at 0.6 Å, Si₂O at 1.8 Å, O₂ at 2.4 Å", "GaN ends, before relaxing and in one cell of its face, in GaN, GaN at 1.6 Å"], "other_endings": [], "bonding": "shortest distance across 2.02 Å (Ga–O, the film's atom first); contacts within 1.17 times their covalent radii and 0.7 Å of both atoms' shortest: Ga–O 2.9 per nm² at 2.02 Å, N–Ba 5.7 per nm² at 2.55–3.15 Å, Ga–Ba 2.9 per nm² at 3.21 Å", "structure": {"cell_A": [[4.581, 0.0, 0.0], [0.0, 15.316, 0.0], [0.0, 0.0, 51.2]], "symbols": "Ba O O O Si Si O O O O Si Si O O O Ba Ba O O O Si Si O O O O Si Si O O O Ba Ba O O O Si Si O O O O Si Si O O O Ba Ba O O O Si Si O O O O Si Si O O O Ba Ba O O O Si Si O O O O Si Si O O O Ba Ba O O O Si Si O O O O Si Si O O O Ba Ga N Ga N Ga N Ga N Ga N Ga N Ga N Ga N Ga N Ga N Ga N Ga N Ga N Ga N Ga N Ga N Ga N Ga N Ga N Ga N Ga N Ga N Ga N Ga N Ga N Ga N Ga N Ga N Ga N Ga N Ga N Ga N Ga N Ga N Ga N Ga N Ga N Ga N Ga N Ga N Ga N Ga N Ga N Ga N Ga N Ga N Ga N Ga N Ga N Ga N Ga N Ga N Ga N Ga N Ga N Ga N Ga N Ga N Ga N Ga N", "substrate_atoms": 96, "positions_from_the_learned_potential_A": [[3.26, 1.92, 6.61], [1.18, 3.42, 6.96], [1.18, 0.41, 6.96], [0.2, 5.74, 7.93], [0.65, 7.28, 8.21], [0.65, 4.21, 8.21], [3.88, 3.43, 8.74], [3.88, 0.41, 8.74], [1.59, 4.27, 9.56], [1.59, 7.21, 9.56], [2.92, 0.36, 10.06], [2.92, 3.47, 10.06], [2.48, 1.92, 10.34], [3.5, 4.11, 11.38], [3.5, 7.38, 11.38], [1.0, 5.74, 11.95], [3.58, 1.91, 13.13], [1.08, 3.55, 13.7], [1.08, 0.28, 13.7], [2.15, 5.74, 14.72], [1.67, 7.29, 15.02], [1.67, 4.2, 15.02], [2.99, 3.38, 15.51], [2.99, 0.45, 15.51], [0.7, 4.28, 16.33], [0.7, 7.21, 16.33], [3.96, 0.37, 16.83], [3.96, 3.46, 16.83], [4.44, 1.91, 17.12], [3.37, 4.11, 18.14], [3.37, 7.38, 18.14], [1.29, 5.74, 18.71], [3.29, 1.91, 19.89], [1.06, 3.51, 20.41], [1.06, 0.32, 20.4], [0.4, 5.7, 21.72], [0.91, 7.24, 21.93], [0.55, 4.07, 21.78], [3.64, 3.5, 22.15], [3.63, 0.33, 22.14], [1.34, 3.65, 23.15], [2.01, 7.08, 23.14], [2.88, 0.41, 23.6], [2.89, 3.41, 23.61], [3.06, 1.91, 24.2], [3.25, 4.49, 24.69], [3.6, 7.67, 25.22], [0.85, 5.61, 25.05], [3.26, 9.57, 6.61], [1.18, 11.08, 6.96], [1.18, 8.07, 6.96], [0.2, 13.4, 7.93], [0.65, 14.93, 8.21], [0.65, 11.87, 8.21], [3.88, 11.09, 8.74], [3.88, 8.06, 8.74], [1.59, 11.93, 9.56], [1.59, 14.87, 9.56], [2.92, 8.02, 10.06], [2.92, 11.13, 10.06], [2.48, 9.57, 10.34], [3.5, 11.76, 11.38], [3.5, 15.04, 11.38], [1.0, 13.4, 11.95], [3.58, 9.57, 13.13], [1.08, 11.21, 13.7], [1.08, 7.94, 13.7], [2.15, 13.4, 14.72], [1.67, 14.94, 15.02], [1.67, 11.86, 15.02], [2.99, 11.03, 15.51], [2.99, 8.11, 15.51], [0.7, 11.94, 16.33], [0.7, 14.86, 16.33], [3.96, 8.03, 16.83], [3.96, 11.11, 16.83], [4.44, 9.57, 17.12], [3.37, 11.76, 18.14], [3.37, 15.04, 18.14], [1.29, 13.4, 18.71], [3.29, 9.57, 19.89], [1.36, 11.26, 20.57], [1.36, 7.88, 20.56], [0.41, 13.44, 21.72], [0.55, 15.08, 21.78], [0.9, 11.9, 21.93], [4.27, 11.05, 22.6], [4.28, 8.09, 22.61], [2.0, 12.05, 23.15], [1.33, 0.18, 23.15], [3.13, 8.11, 23.76], [3.13, 11.03, 23.76], [2.45, 9.57, 23.68], [3.61, 11.46, 25.22], [3.25, 14.64, 24.68], [0.85, 13.53, 25.05], [0.5, 3.44, 44.34], [4.13, 4.97, 44.59], [3.0, 1.91, 43.03], [1.85, 3.44, 42.98], [0.71, 3.44, 41.37], [4.12, 1.91, 41.4], [3.01, 1.91, 39.81], [1.84, 3.44, 39.81], [0.72, 3.44, 38.22], [4.13, 1.91, 38.22], [3.01, 4.97, 36.64], [1.84, 3.44, 36.64], [0.72, 3.44, 35.05], [4.13, 4.97, 35.05], [3.01, 1.91, 33.46], [1.84, 3.44, 33.46], [0.71, 3.44, 31.89], [4.13, 1.91, 31.88], [2.99, 1.91, 30.32], [1.83, 3.44, 30.31], [0.69, 3.42, 28.71], [4.09, 1.91, 28.68], [2.74, 1.9, 27.29], [1.78, 3.46, 27.12], [0.5, 6.5, 44.34], [4.13, 8.03, 44.59], [3.0, 4.97, 43.03], [1.85, 6.5, 42.98], [0.71, 6.5, 41.37], [4.12, 4.97, 41.4], [3.01, 4.97, 39.81], [1.84, 6.5, 39.81], [0.72, 6.5, 38.22], [4.13, 4.97, 38.22], [3.01, 8.04, 36.64], [1.84, 6.5, 36.64], [0.72, 6.5, 35.05], [4.13, 8.04, 35.05], [3.01, 4.97, 33.46], [1.84, 6.5, 33.46], [0.71, 6.53, 31.89], [4.14, 4.97, 31.9], [2.99, 4.98, 30.37], [1.84, 6.51, 30.33], [0.72, 6.55, 28.73], [4.17, 4.97, 28.79], [2.83, 4.93, 27.48], [1.89, 6.47, 27.25], [0.5, 9.56, 44.34], [4.13, 11.1, 44.59], [3.0, 8.03, 43.03], [1.85, 9.57, 42.98], [0.71, 9.57, 41.37], [4.12, 8.03, 41.4], [3.01, 8.04, 39.81], [1.84, 9.57, 39.81], [0.72, 9.57, 38.22], [4.13, 8.04, 38.22], [3.01, 11.1, 36.64], [1.84, 9.57, 36.64], [0.72, 9.57, 35.05], [4.13, 11.1, 35.05], [3.01, 8.04, 33.46], [1.84, 9.57, 33.46], [0.72, 9.57, 31.84], [4.12, 8.04, 31.86], [3.01, 8.06, 30.23], [1.82, 9.57, 30.25], [0.74, 9.56, 28.56], [4.13, 8.04, 28.63], [2.91, 8.04, 27.05], [1.87, 9.56, 27.05], [0.5, 12.63, 44.34], [4.13, 14.16, 44.59], [3.0, 11.1, 43.03], [1.85, 12.63, 42.98], [0.71, 12.63, 41.37], [4.12, 11.1, 41.4], [3.01, 11.1, 39.81], [1.84, 12.63, 39.81], [0.72, 12.63, 38.22], [4.13, 11.1, 38.22], [3.01, 14.16, 36.64], [1.84, 12.63, 36.64], [0.72, 12.63, 35.05], [4.13, 14.16, 35.05], [3.01, 11.1, 33.46], [1.84, 12.63, 33.46], [0.71, 12.61, 31.89], [4.12, 11.09, 31.86], [3.01, 11.07, 30.23], [1.84, 12.62, 30.33], [0.72, 12.58, 28.73], [4.13, 11.09, 28.63], [2.91, 11.09, 27.05], [1.89, 12.65, 27.24], [0.5, 0.38, 44.34], [4.13, 1.91, 44.59], [3.0, 14.16, 43.03], [1.85, 0.38, 42.98], [0.71, 0.38, 41.37], [4.12, 14.16, 41.4], [3.01, 14.16, 39.81], [1.84, 0.38, 39.81], [0.72, 0.38, 38.22], [4.13, 14.16, 38.22], [3.01, 1.91, 36.64], [1.84, 0.38, 36.64], [0.72, 0.38, 35.05], [4.13, 1.91, 35.05], [3.01, 14.16, 33.46], [1.84, 0.38, 33.46], [0.71, 0.38, 31.89], [4.14, 14.16, 31.9], [2.99, 14.15, 30.37], [1.83, 0.38, 30.31], [0.69, 0.39, 28.72], [4.17, 14.16, 28.79], [2.83, 14.19, 27.49], [1.78, 0.34, 27.12]], "relaxed_positions_A": [[3.26, 1.92, 6.61], [1.18, 3.42, 6.96], [1.18, 0.41, 6.96], [0.2, 5.74, 7.93], [0.65, 7.28, 8.21], [0.65, 4.21, 8.21], [3.88, 3.43, 8.74], [3.88, 0.41, 8.74], [1.59, 4.27, 9.56], [1.59, 7.21, 9.56], [2.92, 0.36, 10.06], [2.92, 3.47, 10.06], [2.48, 1.92, 10.34], [3.5, 4.11, 11.38], [3.5, 7.38, 11.38], [1.0, 5.74, 11.95], [3.58, 1.91, 13.13], [1.08, 3.55, 13.7], [1.08, 0.28, 13.7], [2.15, 5.74, 14.72], [1.67, 7.29, 15.02], [1.67, 4.2, 15.02], [2.99, 3.38, 15.51], [2.99, 0.45, 15.51], [0.7, 4.28, 16.33], [0.7, 7.21, 16.33], [3.96, 0.37, 16.83], [3.96, 3.46, 16.83], [4.44, 1.91, 17.12], [3.37, 4.11, 18.14], [3.37, 7.38, 18.14], [1.29, 5.74, 18.71], [3.29, 1.91, 19.89], [1.06, 3.5, 20.38], [1.05, 0.32, 20.38], [0.38, 5.71, 21.65], [0.89, 7.25, 21.88], [0.54, 4.08, 21.75], [3.63, 3.51, 22.12], [3.63, 0.32, 22.11], [1.33, 3.68, 23.12], [2.0, 7.08, 23.08], [2.88, 0.4, 23.58], [2.88, 3.42, 23.58], [3.03, 1.91, 24.16], [3.26, 4.5, 24.67], [3.58, 7.68, 25.17], [0.85, 5.66, 25.04], [3.26, 9.57, 6.61], [1.18, 11.08, 6.96], [1.18, 8.07, 6.96], [0.2, 13.4, 7.93], [0.65, 14.93, 8.21], [0.65, 11.87, 8.21], [3.88, 11.09, 8.74], [3.88, 8.06, 8.74], [1.59, 11.93, 9.56], [1.59, 14.87, 9.56], [2.92, 8.02, 10.06], [2.92, 11.13, 10.06], [2.48, 9.57, 10.34], [3.5, 11.76, 11.38], [3.5, 15.04, 11.38], [1.0, 13.4, 11.95], [3.58, 9.57, 13.13], [1.08, 11.21, 13.7], [1.08, 7.94, 13.7], [2.15, 13.4, 14.72], [1.67, 14.94, 15.02], [1.67, 11.86, 15.02], [2.99, 11.03, 15.51], [2.99, 8.11, 15.51], [0.7, 11.94, 16.33], [0.7, 14.86, 16.33], [3.96, 8.03, 16.83], [3.96, 11.11, 16.83], [4.44, 9.57, 17.12], [3.37, 11.76, 18.14], [3.37, 15.04, 18.14], [1.29, 13.4, 18.71], [3.29, 9.57, 19.89], [1.34, 11.25, 20.51], [1.34, 7.89, 20.51], [0.38, 13.43, 21.65], [0.54, 15.07, 21.75], [0.89, 11.9, 21.88], [4.26, 11.04, 22.55], [4.27, 8.1, 22.56], [2.0, 12.06, 23.08], [1.33, 0.15, 23.12], [3.11, 8.11, 23.71], [3.11, 11.03, 23.71], [2.43, 9.57, 23.61], [3.58, 11.46, 25.17], [3.26, 14.64, 24.66], [0.85, 13.49, 25.04], [0.5, 3.44, 44.33], [4.13, 4.97, 44.58], [3.0, 1.91, 43.02], [1.85, 3.44, 42.97], [0.71, 3.44, 41.36], [4.12, 1.91, 41.39], [3.01, 1.91, 39.8], [1.84, 3.44, 39.8], [0.72, 3.44, 38.21], [4.13, 1.91, 38.21], [3.01, 4.97, 36.63], [1.84, 3.44, 36.63], [0.72, 3.44, 35.04], [4.13, 4.97, 35.04], [3.01, 1.91, 33.45], [1.84, 3.44, 33.45], [0.72, 3.44, 31.88], [4.13, 1.91, 31.87], [2.99, 1.91, 30.31], [1.83, 3.44, 30.3], [0.69, 3.42, 28.7], [4.08, 1.91, 28.67], [2.73, 1.91, 27.27], [1.77, 3.46, 27.1], [0.5, 6.5, 44.33], [4.13, 8.03, 44.58], [3.0, 4.97, 43.02], [1.85, 6.5, 42.97], [0.71, 6.5, 41.36], [4.12, 4.97, 41.39], [3.01, 4.97, 39.8], [1.84, 6.5, 39.8], [0.72, 6.5, 38.21], [4.13, 4.97, 38.21], [3.01, 8.03, 36.63], [1.84, 6.5, 36.63], [0.72, 6.5, 35.04], [4.13, 8.03, 35.04], [3.01, 4.97, 33.45], [1.84, 6.5, 33.45], [0.72, 6.53, 31.88], [4.14, 4.97, 31.89], [2.99, 4.99, 30.35], [1.84, 6.52, 30.31], [0.72, 6.55, 28.72], [4.17, 4.97, 28.77], [2.83, 4.92, 27.46], [1.89, 6.48, 27.22], [0.5, 9.56, 44.33], [4.13, 11.09, 44.58], [3.0, 8.03, 43.02], [1.85, 9.56, 42.97], [0.71, 9.56, 41.36], [4.12, 8.03, 41.39], [3.01, 8.03, 39.8], [1.84, 9.57, 39.8], [0.72, 9.56, 38.21], [4.13, 8.03, 38.21], [3.01, 11.1, 36.63], [1.84, 9.57, 36.63], [0.72, 9.56, 35.04], [4.13, 11.1, 35.04], [3.01, 8.03, 33.45], [1.84, 9.57, 33.45], [0.73, 9.56, 31.83], [4.12, 8.04, 31.85], [3.02, 8.06, 30.22], [1.82, 9.57, 30.23], [0.75, 9.57, 28.55], [4.13, 8.04, 28.6], [2.91, 8.05, 27.04], [1.85, 9.57, 27.0], [0.5, 12.63, 44.33], [4.13, 14.16, 44.58], [3.0, 11.1, 43.02], [1.85, 12.63, 42.97], [0.71, 12.63, 41.36], [4.12, 11.1, 41.39], [3.01, 11.1, 39.8], [1.84, 12.63, 39.8], [0.72, 12.63, 38.21], [4.13, 11.1, 38.21], [3.01, 14.16, 36.63], [1.84, 12.63, 36.63], [0.72, 12.63, 35.04], [4.13, 14.16, 35.04], [3.01, 11.1, 33.45], [1.84, 12.63, 33.45], [0.72, 12.6, 31.88], [4.12, 11.09, 31.85], [3.02, 11.07, 30.22], [1.84, 12.62, 30.31], [0.72, 12.58, 28.72], [4.13, 11.09, 28.6], [2.91, 11.09, 27.04], [1.89, 12.66, 27.22], [0.5, 0.37, 44.33], [4.13, 1.9, 44.58], [3.0, 14.16, 43.02], [1.85, 0.37, 42.97], [0.71, 0.38, 41.36], [4.12, 14.16, 41.39], [3.01, 14.16, 39.8], [1.84, 0.38, 39.8], [0.72, 0.38, 38.21], [4.13, 14.16, 38.21], [3.01, 1.91, 36.63], [1.84, 0.38, 36.63], [0.72, 0.38, 35.04], [4.13, 1.91, 35.04], [3.01, 14.16, 33.45], [1.84, 0.38, 33.45], [0.72, 0.37, 31.88], [4.14, 14.16, 31.89], [2.99, 14.14, 30.35], [1.83, 0.38, 30.3], [0.69, 0.4, 28.7], [4.17, 14.16, 28.77], [2.83, 14.21, 27.46], [1.77, 0.35, 27.1]], "largest_force_eV_per_A": 0.049}, "run_times": ["structure search with the learned potential PET-MAD and D3 (216 atoms): 628 s on 16 vCPUs (AMD EPYC).", "r²SCAN+rVV10 potentials and edges of a bulk crystal in our DFT code, 2 runs (2 to 32 atoms): 6 to 9 s each on 16 vCPUs (AMD EPYC).", "HSE06 band edges of a bulk crystal in our DFT code (32 atoms): 20 s on 60 vCPUs (Intel Xeon).", "HSE06 band edges of a bulk crystal in our DFT code (2 atoms): 4 s on 16 vCPUs (AMD EPYC).", "r²SCAN+rVV10 relaxation of a slab in our DFT code, 3 runs (96 to 216 atoms): 88 to 2,134 s each on 16 vCPUs (Intel Xeon).", "r²SCAN+rVV10 single point of a slab in our DFT code, 3 runs (96 to 216 atoms): 48 to 363 s each on 16 vCPUs (AMD EPYC, Intel Xeon)."]}